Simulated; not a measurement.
{"material": "R-3m SnSb₂Te₄(0001) on R-3m KErTe₂(0001)", "family": "junctions of semiconductors and insulators", "design": {"substrate": "KErTe2", "film": "SnSb2Te4", "fit": 1}, "method": "One abrupt interface between two stoichiometric slabs in vacuum, at 0 K, with the film strained to the substrate. Indices are on the axes of each space group's standard setting. Each crystal was relaxed beforehand in r²SCAN+rVV10 in VASP. The learned potential PET-MAD ranked its faces and endings, and with D3 chose the arrangement, and but for magnetic metals and some other magnets set the film's thinning and inner displacements and each slab's far face, which DFT holds as they are. r²SCAN+rVV10 in our DFT code (PAW, 480 eV, dipole correction) relaxed up to 6 Å on each side of the interface, and the same atoms of each slab alone, for up to three pairs of endings. The values are those of the pair with the highest work of separation less the cost of its two cuts, which is the potential's less what the bare slabs gain in DFT. Band edges are those of the unstrained bulk crystals in HSE06, plus any spin–orbit shift from r²SCAN in VASP, lined up by the atoms' potentials in each slab's middle, and followed to the interface along any field there.", "check_against_measurements": {"summary": "The valence offsets were compared with published measurements on 103 pairs, whatever face was measured, and the conduction offsets on 40, many of them derived from measured gaps. They were 0.91 and 0.93 eV off (root mean square). Half of the valence offsets were within 0.38 eV, but 19 missed by over 1 eV, and the worst by 3.9 eV. Sorted afterwards, those with a face that is said to be made neutral by a partly filled plane, or with a warning of a field, did no better than predicting no change, and those with a gap of over 6 eV were about 1.2 eV off. The work and the dipole are unchecked. About a fifth of the library was added after this comparison: most of its magnets, ordered alloys and semimetals, every crystal of over 24 atoms, and those with Pr, Nd or a noble gas.", "properties": {"valence offset": {"bar": "missed, with a mean error in a change of 0.92 eV, against a bar of 0.35 and 1.76 for predicting no change", "least_change_taken_as_resolved": "0.95 eV"}, "conduction offset": {"bar": "missed, with a mean error in a change of 0.70 eV, against a bar of 0.35 and 1.42 for predicting no change", "least_change_taken_as_resolved": "0.95 eV"}}}, "known_limit": "Where our DFT code holds a lanthanide's 4f shell in the core, it uses pslibrary's PAW files with an added f projector. That projector was set by agreement with VASP, so a repeat in VASP isn't wholly independent. Our DFT code often warns that a k-mesh, which is shifted off Γ, lacks the crystal's symmetry. For 107 bulk crystals with that warning, the HSE06 gaps were within 0.1 eV of VASP's. Its effect on the slabs is untested.", "warnings": ["Spin–orbit coupling may close or invert SnSb₂Te₄'s gap, which these edges don't allow for, so they may be out by a few tenths of an eV.", "The 4f electrons of Er are held in the core, as for a trivalent atom, by pslibrary's PAW files with an added f projector that was set by agreement with VASP.", "Nothing tests how far the two crystals would react in time, or whether this interface could be grown. Other faces, endings or oxygen contents can give very different values."], "caution": "Some of these results are doubtful; see the notes after them.", "substrate": {"formula": "KErTe2", "space_group": "R-3m", "lattice_lengths_A": [4.428, 4.428, 24.321], "face": "(0001)", "cells_in_the_ending": 2, "outer_planes_before_relaxing": "K, Te₂ at 2.4 Å", "on_the_relaxed_bare_face": "each element's outermost atom lies at a depth of 0.0 Å for K, 2.0 Å for Te and 3.7 Å for Er", "hse06_gap_eV": 1.65, "r2scan_rvv10_gap_without_spin_orbit_coupling_eV": 1.6, "spin_orbit_coupling_included": true, "bare_ionisation_energy_eV": 1.74, "bare_electron_affinity_eV": 0.1}, "film": {"formula": "SnSb2Te4", "space_group": "R-3m", "lattice_lengths_A": [4.333, 4.333, 42.31], "face": "(0001)", "cells_in_the_ending": 1, "outer_planes_before_relaxing": "Te, Sb at 1.7 Å", "on_the_relaxed_bare_face": "each element's outermost atom lies at a depth of 0.0 Å for Te, 1.6 Å for Sb and 5.4 Å for Sn", "note": "The lattice lengths are the unstrained crystal's, and the bare levels the strained film's.", "hse06_gap_eV": 0.22, "r2scan_rvv10_gap_without_spin_orbit_coupling_eV": 0.43, "spin_orbit_coupling_included": true, "bare_ionisation_energy_eV": 4.91, "bare_electron_affinity_eV": 4.69}, "fit": "2 cells of SnSb₂Te₄(0001) on 2 of KErTe₂(0001), with [1-210] along [11-20], in 34.0 Å² and 52 atoms; the film is strained by +2.2% and +2.2% in the plane and −2.9% along its normal", "values": {"valence_offset_eV": -0.58, "conduction_offset_eV": -2.0, "work_of_separation_J_per_m2": 0.34, "shortest_distance_across_A": 3.66, "interface_dipole_eV": 2.59, "alignment": "a broken gap (type III), with the lower conduction edge in SnSb₂Te₄ and the higher valence edge in KErTe₂"}, "standard_errors": {"valence_offset_eV": 0.2, "conduction_offset_eV": 0.2, "interface_dipole_eV": 0.2}, "definitions": {"valence_offset_eV": "The film's valence edge less the substrate's.", "conduction_offset_eV": "The film's conduction edge less the substrate's.", "work_of_separation_J_per_m2": "The energy to part the interface into two relaxed slabs, with the film still strained.", "shortest_distance_across_A": "The shortest distance between an atom of the substrate and one of the film.", "interface_dipole_eV": "How far joining raises the film's levels against the substrate's, from where a common vacuum level puts them.", "standard_errors": "Rough allowances for tied endings, a field in a slab, charge in r²SCAN's bands or a semimetal's gap on the k-mesh. They aren't statistical, and leave out the method's own error."}, "search": ["the learned potential PET-MAD, with D3's dispersion, relaxed 32 placings, and has a work of separation of 0.50 J/m² for this one", "KErTe₂(0001) is made neutral by a partly filled outer plane, and ends, before relaxing and in 2 cells of its face, in K, Te₂ at 2.4 Å", "SnSb₂Te₄ ends, before relaxing and in one cell of its face, in Te, Sb at 1.7 Å", "the potential has no spin, and was given Y in place of Er"], "other_endings": [], "bonding": "shortest distance across 3.66 Å (Te–K, the film's atom first); contacts within 1.17 times their covalent radii and 0.7 Å of both atoms' shortest: Te–K 8.8 per nm² at 3.66–3.73 Å", "structure": {"cell_A": [[-2.214, 3.835, 0.0], [-6.643, -3.835, 0.0], [0.0, 0.0, 64.0]], "symbols": "K Te Te Er Er Te Te K K Te Te Er Er Te Te K K Te Te Er Er Te Te K Te Sb Te Sn Te Sb Te Te Sb Te Sn Te Sb Te Te Sb Te Sn Te Sb Te Te Sb Te Sn Te Sb Te", "substrate_atoms": 24, "positions_from_the_learned_potential_A": [[-4.44, -0.01, 6.52], [-6.68, -1.3, 8.52], [-4.39, 2.58, 8.52], [-2.2, 1.28, 10.27], [-6.66, 1.27, 10.25], [-4.43, 0.0, 11.99], [-6.64, -3.84, 11.99], [-2.21, -1.28, 14.34], [-6.64, -1.28, 14.34], [-4.43, -2.56, 16.7], [-2.21, 1.28, 16.7], [-0.0, -0.0, 18.4], [-4.43, -0.0, 18.4], [-2.21, -1.28, 20.1], [-6.64, -1.28, 20.1], [-2.21, 1.28, 22.45], [-4.43, -2.56, 22.45], [-4.43, -0.0, 24.8], [-0.0, -0.0, 24.8], [-6.66, -1.29, 26.57], [-4.42, 2.56, 26.57], [-2.2, 1.29, 28.27], [-4.45, -2.56, 28.26], [-4.44, -0.0, 30.45], [-4.51, -0.05, 57.48], [-2.3, -1.33, 55.86], [-6.73, 1.23, 53.92], [-4.51, -0.05, 52.09], [-4.51, 2.5, 50.26], [-6.72, 1.23, 48.33], [-4.51, -0.05, 46.72], [-4.51, 2.5, 43.76], [-6.72, 1.23, 42.16], [-4.51, -0.05, 40.23], [-4.51, 2.51, 38.4], [-6.74, 1.22, 36.54], [-4.54, -0.06, 34.66], [-6.73, -1.33, 32.98], [-2.3, 3.78, 57.48], [-6.73, -1.33, 55.86], [-2.3, 1.23, 53.92], [-2.3, 3.78, 52.09], [-6.72, -1.33, 50.26], [-2.29, 1.23, 48.33], [-2.29, 3.78, 46.72], [-6.72, -1.33, 43.76], [-2.29, 1.23, 42.16], [-2.3, 3.78, 40.23], [-6.72, -1.33, 38.4], [-2.29, 1.24, 36.53], [-2.27, 3.8, 34.63], [-4.51, 2.51, 33.03]], "relaxed_positions_A": [[-4.44, -0.01, 6.52], [-6.68, -1.3, 8.52], [-4.39, 2.58, 8.52], [-2.2, 1.28, 10.27], [-6.66, 1.27, 10.25], [-4.43, 0.0, 11.99], [-6.64, -3.84, 11.99], [-2.21, -1.28, 14.34], [-6.64, -1.28, 14.34], [-4.43, -2.56, 16.7], [-2.21, 1.28, 16.7], [0.0, 0.0, 18.4], [-4.43, 0.0, 18.4], [-2.21, -1.28, 20.1], [-6.64, -1.28, 20.1], [-2.21, 1.28, 22.45], [-4.43, -2.56, 22.45], [-4.43, 0.0, 24.8], [0.0, 0.0, 24.8], [-6.66, -1.29, 26.51], [-4.42, 2.56, 26.54], [-2.19, 1.29, 28.21], [-4.46, -2.57, 28.19], [-4.43, -0.0, 30.34], [-4.51, -0.05, 57.46], [-2.3, -1.32, 55.85], [-6.72, 1.23, 53.9], [-4.51, -0.04, 52.08], [-4.51, 2.51, 50.24], [-6.72, 1.24, 48.31], [-4.5, -0.05, 46.7], [-4.51, 2.51, 43.75], [-6.72, 1.23, 42.14], [-4.51, -0.05, 40.21], [-4.51, 2.51, 38.38], [-6.72, 1.23, 36.5], [-4.57, -0.08, 34.62], [-6.72, -1.33, 32.96], [-2.29, 3.79, 57.46], [-6.73, -1.32, 55.85], [-2.29, 1.23, 53.9], [-2.29, 3.79, 52.08], [-6.72, -1.33, 50.24], [-2.29, 1.24, 48.31], [-2.29, 3.79, 46.7], [-6.72, -1.33, 43.75], [-2.29, 1.23, 42.14], [-2.29, 3.79, 40.21], [-6.72, -1.32, 38.38], [-2.28, 1.24, 36.51], [-2.3, 3.78, 34.62], [-4.51, 2.51, 33.0]], "largest_force_eV_per_A": 0.02}, "notes_on_the_results": {"warnings": ["KErTe₂'s bare levels, and so the dipole, are those of its partly filled plane, and may be far from a real surface's. So may the line-up, where the crystals hardly bond.", "In r²SCAN's narrower gaps the two crystals' bands overlap, so charge that passes between them may make the offsets too small."]}, "run_times": ["structure search with the learned potential PET-MAD and D3 (52 atoms): 111 s on 16 vCPUs (AMD EPYC).", "r²SCAN+rVV10 potentials and edges of a bulk crystal in our DFT code, 2 runs (4 to 7 atoms): 6 to 7 s each on 16 vCPUs (AMD EPYC).", "HSE06 band edges of a bulk crystal in our DFT code (4 atoms): 27 s on 16 vCPUs (AMD EPYC).", "HSE06 band edges of a bulk crystal in our DFT code (7 atoms): 11 s on 16 vCPUs (AMD EPYC).", "r²SCAN+rVV10 relaxation of a slab in our DFT code, 3 runs (24 to 52 atoms): 23 to 208 s each on 16 vCPUs (AMD EPYC).", "r²SCAN+rVV10 single point of a slab in our DFT code, 3 runs (24 to 52 atoms): 22 to 254 s each on 16 vCPUs (AMD EPYC)."]}